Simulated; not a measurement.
{"material": "amorphous Si₃₇Al₂₉Sr₂₇Ti₇ oxynitride with 34% N", "family": "silicate, aluminate and oxynitride glasses", "design": {"Al": 29, "Mg": 0, "Sr": 27, "La": 0, "Y": 0, "Sc": 0, "Ta": 0, "Ti": 7, "nitrogen": 34}, "nominal_atomic_percent": {"Si": 15.71, "Al": 12.32, "Sr": 11.47, "Ti": 2.97, "O": 37.97, "N": 19.56}, "method": "One small cell of this glass, which a learned potential quenched from the melt. r²SCAN in the DFT code relaxed the atoms without spin, in a cell whose volume the potential had set, and HSE06 was run on the result. A gap lies between a cell's highest filled and lowest empty levels at Γ, so tail and defect states count. The formation energy is from the elements' crystals and O₂ and N₂ molecules, with no correction. The quench is many orders of magnitude faster than any real melt's, and the glass has no hydrogen or pores, so a deposited film may be denser or lighter. This composition may crystallise, unmix or lose nitrogen when it is really melted.", "check_against_measurements": "None of these values has been checked against measurements.", "atoms_in_the_cell": {"Al": 10, "N": 16, "O": 31, "Si": 13, "Sr": 10, "Ti": 2}, "shows_crystalline_order": false, "formation_energy_ev_per_atom": -2.494, "r2scan_gap_ev": 2.6, "hse06_gap_ev": 3.649, "relaxation": {"converged": true, "steps": 8, "energy_change_ev": -0.19, "largest_force_left_ev_per_angstrom": 0.05}, "structure_from_the_learned_potential": {"cubic_cell_side_angstrom": 10.439, "positions_angstrom": {"Al": [[2.663, 8.621, 5.165], [5.102, 1.869, 6.955], [4.425, 7.988, 2.65], [1.57, 5.678, 5.568], [0.998, 9.702, 2.717], [9.885, 4.829, 0.673], [6.754, 10.313, 8.778], [3.035, 9.225, 0.455], [10.163, 7.723, 4.101], [8.476, 0.216, 3.146]], "N": [[9.95, 0.604, 9.617], [9.296, 3.045, 1.129], [6.734, 1.939, 5.95], [8.112, 0.101, 7.537], [9.084, 0.654, 4.863], [0.413, 7.987, 2.419], [4.83, 2.793, 8.542], [0.901, 9.336, 4.654], [2.291, 0.001, 1.631], [4.681, 8.626, 0.967], [4.602, 7.838, 8.593], [0.884, 5.339, 1.62], [3.697, 1.922, 5.824], [6.277, 3.693, 0.528], [3.094, 2.458, 3.04], [6.74, 9.715, 5.015]], "O": [[2.156, 4.116, 4.969], [5.799, 6.32, 10.436], [0.334, 0.252, 7.011], [6.058, 4.608, 5.774], [3.713, 9.062, 3.848], [0.773, 5.672, 7.129], [8.265, 5.655, 0.799], [10.206, 5.224, 9.407], [7.942, 9.015, 2.709], [10.019, 0.328, 2.191], [2.456, 5.006, 8.926], [6.664, 1.265, 9.854], [4.267, 1.874, 0.685], [7.254, 1.262, 2.414], [3.031, 9.87, 9.223], [0.179, 6.146, 4.674], [5.909, 7.429, 3.555], [5.231, 0.037, 7.76], [1.717, 2.326, 0.568], [0.559, 3.158, 8.059], [3.122, 6.669, 2.469], [1.104, 1.698, 4.859], [6.845, 8.804, 9.724], [8.465, 7.572, 4.726], [9.862, 8.529, 8.41], [3.039, 9.256, 6.761], [2.835, 6.86, 5.517], [7.327, 5.037, 8.755], [8.649, 3.962, 5.981], [7.442, 3.66, 3.659], [1.969, 7.746, 0.382]], "Si": [[0.247, 0.353, 5.357], [5.469, 2.387, 10.036], [7.666, 0.42, 5.863], [7.178, 8.395, 4.069], [6.978, 5.163, 10.334], [0.949, 4.654, 8.426], [2.609, 2.489, 4.705], [4.064, 9.311, 8.016], [7.211, 3.52, 5.347], [1.531, 6.878, 1.776], [5.459, 7.929, 10.073], [2.853, 1.603, 1.591], [9.672, 10.132, 8.17]], "Sr": [[3.108, 4.488, 0.751], [10.184, 3.826, 3.859], [4.43, 5.236, 4.164], [4.902, 5.266, 7.902], [9.014, 8.295, 0.52], [1.71, 7.587, 8.441], [8.564, 2.762, 8.322], [2.252, 1.573, 8.243], [8.734, 6.241, 6.923], [5.059, 0.729, 3.824]], "Ti": [[7.534, 2.966, 1.876], [10.418, 1.494, 0.675]]}}, "structure_relaxed_by_dft": {"cubic_cell_side_angstrom": 10.439, "positions_angstrom": {"Al": [[2.671, 8.612, 5.149], [5.119, 1.897, 6.984], [4.407, 8.015, 2.615], [1.538, 5.672, 5.548], [1.025, 9.705, 2.755], [9.893, 4.761, 0.648], [6.771, 10.297, 8.819], [2.993, 9.296, 0.427], [10.15, 7.699, 4.098], [8.473, 0.212, 3.195]], "N": [[10.031, 0.613, 9.655], [9.355, 3.003, 1.253], [6.746, 1.939, 5.992], [8.139, 0.091, 7.58], [9.095, 0.669, 4.907], [0.442, 7.993, 2.437], [4.808, 2.809, 8.571], [0.886, 9.317, 4.681], [2.175, 0.099, 1.56], [4.642, 8.691, 0.948], [4.617, 7.825, 8.592], [0.911, 5.378, 1.484], [3.725, 1.93, 5.832], [6.314, 3.68, 0.536], [3.098, 2.474, 3.064], [6.754, 9.735, 5.007]], "O": [[2.153, 4.109, 4.999], [5.778, 6.341, 0.088], [0.359, 0.206, 7.047], [5.983, 4.566, 5.762], [3.633, 9.089, 3.778], [0.722, 5.728, 7.12], [8.282, 5.631, 0.749], [10.111, 4.933, 9.328], [7.948, 9.018, 2.718], [10.021, 0.307, 2.267], [2.4, 4.987, 8.868], [6.662, 1.255, 9.872], [4.284, 1.863, 0.709], [7.266, 1.277, 2.455], [3.022, 9.874, 9.176], [0.161, 6.102, 4.623], [5.882, 7.465, 3.54], [5.255, 0.046, 7.794], [1.751, 2.429, 0.541], [0.622, 3.138, 7.782], [3.139, 6.665, 2.411], [1.138, 1.661, 4.883], [6.865, 8.774, 9.746], [8.446, 7.561, 4.729], [9.888, 8.531, 8.497], [3.117, 9.239, 6.723], [2.819, 6.842, 5.487], [7.231, 5.081, 8.734], [8.596, 3.998, 6.015], [7.433, 3.641, 3.695], [1.96, 7.801, 0.354]], "Si": [[0.256, 0.339, 5.395], [5.479, 2.381, 10.05], [7.674, 0.42, 5.898], [7.17, 8.401, 4.063], [6.951, 5.18, 10.327], [0.92, 4.601, 8.322], [2.616, 2.49, 4.733], [4.096, 9.309, 8.009], [7.177, 3.521, 5.376], [1.538, 6.904, 1.728], [5.448, 7.941, 10.091], [2.86, 1.675, 1.585], [9.7, 10.124, 8.21]], "Sr": [[3.118, 4.563, 0.668], [10.122, 3.742, 3.966], [4.429, 5.221, 4.097], [4.845, 5.262, 7.845], [9.026, 8.266, 0.574], [1.741, 7.597, 8.415], [8.62, 2.806, 8.312], [2.303, 1.618, 8.223], [8.685, 6.289, 6.959], [5.051, 0.739, 3.873]], "Ti": [[7.569, 2.946, 1.906], [0.102, 1.418, 0.752]]}}, "run_times": ["a learned potential's quench at 7 K/ps in LAMMPS, 4 melts to a run, 4 runs (400 to 403 atoms): 4,272 to 4,483 s each on 4 vCPUs (AMD EPYC).", "a learned potential's quench of 6 small cells in LAMMPS (80 atoms): 186 s on 4 vCPUs (Intel Xeon).", "r²SCAN relaxation, 6 runs (78 to 83 atoms): 29 to 74 s each on 16 vCPUs (AMD EPYC, Intel Xeon).", "r²SCAN single point, 6 runs (78 to 83 atoms): 7 to 9 s each on 16 vCPUs (AMD EPYC, Intel Xeon).", "HSE06 single point, 6 runs (78 to 83 atoms): 12 to 31 s each on 16 vCPUs (AMD EPYC, Intel Xeon)."]}